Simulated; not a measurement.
{"formula": "FrAgTl", "space_group": "P2_1/m", "property": "relaxed structure and formation energy", "method": {"name": "r²SCAN", "program": "our DFT code", "known_error": "On layered and molecular crystals in our tests, it missed measured formation enthalpies by 0.09 eV per atom on average, and without dispersion forces made volumes 4% too large."}, "notes": ["A learned potential took the relaxation's first steps, and DFT finished it. No distortion of lower symmetry was looked for, except any that an order of spins or orbitals brings, so the crystal may be unstable against one.", "The values with spin–orbit coupling rest on a further run, with no atom moved. All the others leave it out. In our tests on six compounds, our DFT code and VASP differed by 0.01 eV per atom on average in the coupling's effect on the formation energy.", "The hull is built from a list of measured and predicted phases of these elements, in the same method. Most of those were relaxed by a learned potential and then loosely by DFT, which in a few left the potential's cell as it was.", "The states at the Fermi level are averaged over about 0.1 eV.", "Our list of phases has no other structure of this formula, so none was compared.", "Nearly all the compounds of Fr from which the hull is built are copies of like elements' compounds, so a missing competing phase is likelier than usual.", "Francium has no stable isotope, so this crystal is radioactive."], "structure": {"cell": {"a": 5.461, "b": 4.812, "c": 9.215, "beta": 95.94}, "sites": [["Fr", "2e", 0.2288, 0.25, 0.3338], ["Ag", "2e", 0.8505, 0.25, 0.9915], ["Tl", "2e", 0.3339, 0.25, 0.8716]], "relaxed_in": "r²SCAN", "before_relaxation": {"source": "a guess, made by putting other elements into another crystal's structure, with its cell estimated from like compounds, by learned potentials and a fit to DFT's volumes", "space_group": "P2_1/m", "cell": {"a": 5.544, "b": 4.947, "c": 8.832, "beta": 95.02}, "sites": [["Fr", "2e", 0.2447, 0.25, 0.3361], ["Ag", "2e", 0.8424, 0.25, 0.9937], ["Tl", "2e", 0.3241, 0.25, 0.8583]]}}, "values": {"formation_energy_eV_per_atom": -0.041, "energy_above_hull_meV_per_atom": 66, "band_gap_eV": 0.0, "states_at_fermi_level_per_eV_per_atom": 0.4, "unenhanced_sommerfeld_coefficient_mJ_per_K2_per_mol_of_atoms": 0.93, "density_g_per_cm3": 7.38, "volume_Å3_per_atom": 40.14, "magnetic_order": "none", "formation_energy_with_spin_orbit_eV_per_atom": -0.062, "band_gap_with_spin_orbit_eV": 0.0, "states_at_fermi_level_with_spin_orbit_per_eV_per_atom": 0.41, "dimensions_of_bonding": 2, "is_polar": false, "nearest_neighbours_Å": {"Ag–Ag": 2.9, "Ag–Tl": 2.92, "Fr–Ag": 3.59}, "neighbours": {"Fr": "3 Ag (1 at 3.59 and 2 at 3.83 Å) and 4 Tl (2 at 4.00 and 2 at 4.20 Å)", "Ag": "2 Ag at 2.90 Å, 4 Tl (1 at 2.92, 2 at 2.94 and 1 at 2.96 Å) and 3 Fr (1 at 3.59 and 2 at 3.83 Å)", "Tl": "4 Ag (1 at 2.92, 2 at 2.94 and 1 at 2.96 Å), 2 Tl at 3.71 Å and 4 Fr (2 at 4.00 and 2 at 4.20 Å)"}, "lowest_mixture_of_other_formulas": [{"formula": "FrTl", "space_group": "Cmce", "share_of_atoms": 0.667, "formation_energy_eV_per_atom": -0.161, "structure_is_by_analogy": true}, {"formula": "Ag", "share_of_atoms": 0.333}], "energy_above_that_mixture_meV_per_atom": 66}, "notes_on_the_results": {"notes": ["The strongest bonds, judged by their lengths, form layers, and the shortest contact between those is Fr–Fr at 4.70 Å.", "The formation energy is relative to bcc Fr (a calculated form, as the solid has never been made), fcc Ag and hcp Tl.", "The relaxed crystal is itself among the listed phases, one built by analogy with a form of CsAgTl.", "No lower state came from starting with parallel spins."]}, "run_times": {"relaxation_and_ground_state": ["The learned potential PET-MAD, first guess at the structure, which DFT may not use (6 atoms): 11 s on 4 vCPUs (Intel Xeon).", "Our DFT code, r²SCAN single point, 4 runs (6 atoms): from 15 s (150 k-points, light settings) to 58 s (150 k-points, spin-polarised, light settings) on 4 vCPUs (Intel Xeon), summing to 2.6 min.", "Our DFT code, r²SCAN relaxation, 2 runs (6 atoms): 68 s (150 k-points, 12 steps) and 1.8 min (360 k-points, 7 steps) on 16 vCPUs (Intel Xeon).", "Our DFT code, r²SCAN single point with band energies (6 atoms, 168 k-points, bands at 272 k-points): 25 s on 16 vCPUs (Intel Xeon).", "Our DFT code, r²SCAN single point with density of states (6 atoms, 90 k-points, 720-point k-mesh for the density of states): 18 s on 16 vCPUs (Intel Xeon).", "Our DFT code, r²SCAN+SOC single point with density of states (6 atoms, 90 k-points, 720-point k-mesh for the density of states): 2.8 min on 16 vCPUs (Intel Xeon).", "Together these used 1.9 vCPU-hours."]}}